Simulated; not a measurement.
{"property": "nucleation of a metal on a surface: a small cluster, flat against heaped", "metal": "Mn", "atoms": 2, "substrate": "bare TiN(100)", "series": ["Mn clusters on bare TiN(100), by the number of atoms", "Clusters of 2 atoms on bare TiN(100), by the metal", "Clusters of 2 Mn atoms, by the substrate"], "slab": "The slab was cut from the bulk crystal, with 4 atomic layers. The lowest 2 are held at the bulk's places. Its cell has 104 atoms. ", "method": "Plane-wave PAW DFT, with a dipole correction, a 3×3 k-mesh and 0.15 eV of Gaussian smearing, from which the energies are extrapolated to none. r²SCAN+rVV10 (cutoff 510 eV) chose the structures. RPBE (510 eV) and PBEsol (510 eV) relaxed those again wherever they give a value, with no wider search. All are on r²SCAN+rVV10's lattice. In the DFT code each final energy had a search for lower electronic states with collinear spins, which doesn't try every magnetic order. There is no spin–orbit, zero-point or thermal term, and no vibrations were calculated. The free atom is in each method's lowest state, which needn't be the real atom's.", "search": "The learned potentials PET-MAD-S v1.6.0 and PET-OMat-S v1.0.0 (with D3) and a third one relaxed 350 random, grown and altered starts, and any that split or came within 4.3 Å of its periodic image was dropped. r²SCAN+rVV10 at 450 eV on a 2×2 k-mesh shifted off Γ began to relax 8 of their low structures, and went on with 7, of which 1 had the full settings. A potential also chose some of the relaxations' steps, but every structure here ends on DFT's own forces (at most 0.06 eV/Å, or 0.08 in the other relaxed methods).", "definitions": "A cluster is heaped if an atom sits on top of others, or stands over 1.2 Å above one and clearly further from the slab, so an upright one counts. Any other is called flat, and can be tilted, puckered or even three-dimensional. Either may be a saddle. One under which a bond of the slab has parted counts apart, as reacted. Reactions, alloying and defects weren't searched for. But for their difference, the energies are of the lower of flat and heaped, and a positive binding is a gain.", "known_errors": "This method missed our own marks against measurements. In r²SCAN+rVV10, dimers' binding on metals had a median error of 47% (0.09 eV; always guessing the measured median gives 34%), too strong in 6 of 14, with the right sign in 10 of 11 changes over 0.1 eV. Lone atoms' binding, nearly all on metals, had a median error of 26% (0.53 eV; always guessing the measured median gives 15%), too strong in 21 of 26, with the right sign in 48 of 62 changes over 0.1 eV. Whether the flat cluster of six is the lower gave the observed wetting in 50 of 59 pairs, and wrongly said 'wets' in 9 and 'does not wet' in 0, while guessing that metals alone are wetted gets 50. No nitride, silica or passivated face was among these. A search of twice the effort from another seed, on 25 random pairs of this sort, ended over 0.1 eV lower for 8 of 129 structures and as much higher for 1 (by at most 1.2 eV, or 11% of that one's binding against free atoms). It found 6 forms that the first hadn't, and missed 3. With a denser mesh (and a metal one layer thicker) or a wider sheet, the binding per atom of 12 clusters of four against free atoms moved by at most 0.09 eV (2%). Heaped less flat moved by at most 0.11 eV (10% of its mean size), but for one case whose new search missed the lowest heap, by 2.0 eV.", "energies_eV": {"binding per atom, against lone adatoms": {"r²SCAN+rVV10": 0.44, "RPBE": 0.47, "PBEsol": 0.64}, "binding of the last atom, against a lone adatom": {"r²SCAN+rVV10": 0.88, "RPBE": 0.94, "PBEsol": 1.27}, "binding per atom, against free atoms": {"r²SCAN+rVV10": 2.04, "RPBE": 1.49, "PBEsol": 2.49}}, "agreement_on_the_sign": {"binding per atom, against lone adatoms": "all 3 methods agree"}, "forms_not_found": {"heaped": "Of the heaped structures that r²SCAN+rVV10 followed, 5 became flat."}, "structures_in_r²SCAN+rVV10": {"surface_cell_ang": [[10.77, 0.0], [0.0, 10.77]], "flat": {"shape": "a line", "raised_atoms": 0, "distances_between_neighbours_ang": [2.68], "each_atom's_nearest_in_the_slab_ang": ["N 2.01", "N 2.01"], "heights_over_the_clean_slab's_highest_atom_but_H_ang": [1.97, 1.97], "largest_move_of_a_slab_atom_but_H_ang": 0.11, "bader_charge_e": 0.27, "atoms'_Hirshfeld_moments_muB": [4.7, 4.7], "moment_of_the_cell_muB": 9.2, "work_function_eV": 3.61, "binding_within_the_cluster_lifted_off_and_frozen_eV": 0.59, "binding_of_that_frozen_cluster_to_the_slab_eV": 3.5, "distance_to_its_periodic_image_ang": 8.7, "atoms_from_its_middle_ang": ["Mn 0.75 1.11 0.00", "Mn -0.75 -1.11 0.00"], "nearest_slab_atoms_ang": ["N 0.83 1.25 -2.00", "N -0.83 -1.25 -2.00", "Ti 1.31 -0.87 -2.05", "Ti -1.31 0.87 -2.05", "Ti -2.95 -1.68 -2.09", "Ti 2.95 1.68 -2.09", "Ti 0.42 3.37 -2.09", "Ti -0.42 -3.37 -2.09"]}}, "lone_adatom": {"binding_against_the_free_atom_eV": {"r²SCAN+rVV10": 1.61, "RPBE": 1.02, "PBEsol": 1.85}, "in_r²SCAN+rVV10": {"each_atom's_nearest_in_the_slab_ang": ["N 2.01"], "heights_over_the_clean_slab's_highest_atom_but_H_ang": [1.98], "largest_move_of_a_slab_atom_but_H_ang": 0.07, "bader_charge_e": 0.07, "atoms'_Hirshfeld_moments_muB": [4.8], "moment_of_the_cell_muB": 4.0, "work_function_eV": 3.42}}, "free_atom's_unpaired_electrons": {"r²SCAN+rVV10": 5.0, "RPBE": 5.0, "PBEsol": 5.0}, "clean_slab_in_r²SCAN+rVV10": {"work_function_eV": 2.77}, "run_times": ["relaxations with a learned potential, and not DFT, 3 runs (105 to 106 atoms): 5 to 10 s each on one shared H100.", "search for a cluster's structures on the learned potential PET-MAD-S v1.6.0, 2 runs (105 to 106 atoms): 132 to 308 s each on 8 vCPUs (Intel Xeon).", "search for a cluster's structures on the learned potential PET-OMat-S v1.0.0, 2 runs (105 to 106 atoms): 114 to 254 s each on 8 vCPUs (Intel Xeon).", "r²SCAN+rVV10 points of a first look at a cluster, in the DFT code, 3 runs (105 to 106 atoms): 143 to 546 s each on 16 vCPUs (AMD EPYC, Intel Xeon).", "r²SCAN+rVV10 points of a first look at a cluster (first steps chosen on PET-MAD-S v1.6.0, corrected to them), in the DFT code, 3 runs (105 to 106 atoms): 115 to 211 s each on 16 vCPUs (AMD EPYC, Intel Xeon).", "r²SCAN+rVV10 points of a first look at a cluster (first steps chosen on PET-OMat-S v1.0.0, corrected to them), in the DFT code, 7 runs (105 to 106 atoms): 140 to 591 s each on 16 vCPUs (AMD EPYC, Intel Xeon).", "r²SCAN+rVV10 points that relax a cluster (first steps chosen on PET-MAD-S v1.6.0, corrected to them), in the DFT code, 3 runs (105 to 106 atoms): 500 to 650 s each on 16 vCPUs (AMD EPYC 9755, Intel Xeon).", "r²SCAN+rVV10 points that relax a cluster, in the DFT code (106 atoms): 3,122 s on 16 vCPUs (Intel Xeon).", "r²SCAN+rVV10 points that relax a cluster (first steps chosen on PET-OMat-S v1.0.0, corrected to them), in the DFT code, 5 runs (105 to 106 atoms): 323 to 2,985 s each on 16 vCPUs (AMD EPYC, Intel Xeon 6975P-C).", "r²SCAN+rVV10 points that relax a cluster, with the search for lower states, in the DFT code (106 atoms): 629 s on 32 vCPUs (Intel Xeon).", "RPBE points that relax a cluster, with the search for lower states, in the DFT code (106 atoms): 1,102 s on 32 vCPUs (AMD EPYC 9755).", "PBEsol points that relax a cluster, with the search for lower states, in the DFT code (106 atoms): 1,819 s on 32 vCPUs (Intel Xeon).", "r²SCAN+rVV10 single points of a cluster lifted off its slab, with the search for lower states, in the DFT code (2 atoms): 102 s on 8 vCPUs (AMD EPYC 9755).", "r²SCAN+rVV10 relaxation of a clean slab (104 atoms): 848 s on 16 vCPUs (AMD EPYC).", "test of whether clusters break a slab's bonds, on the learned potential PET-MAD-S v1.6.0 (108 atoms): 420 s on 4 vCPUs (AMD EPYC).", "test of whether clusters break a slab's bonds, on the learned potential PET-OMat-S v1.0.0 (108 atoms): 181 s on 4 vCPUs (AMD EPYC).", "drawing of a cluster's random starts, 14 runs (105 to 110 atoms): 1 to 4 s each on 4 vCPUs (AMD EPYC, Intel Xeon).", "r²SCAN+rVV10 points that relax a cluster, with the search for lower states (first steps chosen on PET-OMat-S v1.0.0, corrected to them), in the DFT code (105 atoms): 764 s on 32 vCPUs (Intel Xeon).", "RPBE relaxation of a clean slab, 2 runs (104 atoms): 47 to 375 s each on 16 vCPUs (AMD EPYC).", "RPBE points that relax a cluster, with the search for lower states (first steps chosen on PET-OMat-S v1.0.0, corrected to them), in the DFT code (105 atoms): 440 s on 32 vCPUs (AMD EPYC 9755).", "PBEsol relaxation of a clean slab, 2 runs (104 atoms): 39 to 333 s each on 16 vCPUs (AMD EPYC).", "PBEsol points that relax a cluster, with the search for lower states (first steps chosen on PET-OMat-S v1.0.0, corrected to them), in the DFT code (105 atoms): 316 s on 32 vCPUs (Intel Xeon).", "r²SCAN+rVV10 single point of a clean slab, with the search for lower states, in the DFT code (104 atoms): 805 s on 16 vCPUs (AMD EPYC).", "r²SCAN+rVV10 states of a free atom in the DFT code (1 atoms): 39 s on 8 vCPUs (AMD EPYC).", "RPBE single point of a clean slab, with the search for lower states, in the DFT code (104 atoms): 346 s on 16 vCPUs (AMD EPYC).", "RPBE states of a free atom in the DFT code (1 atoms): 37 s on 8 vCPUs (Intel Xeon).", "PBEsol single point of a clean slab, with the search for lower states, in the DFT code (104 atoms): 349 s on 16 vCPUs (AMD EPYC).", "PBEsol states of a free atom in the DFT code (1 atoms): 24 s on 8 vCPUs (Intel Xeon)."]}